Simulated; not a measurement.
{"series": "Adsorption of Cl on hydroxylated (0001) faces of semiconductors", "what_changes": "the compound", "about": "These values are gathered from the members' own records, and the series may have further members that aren't given here. A pair of members is compared in the methods that have both. The methods disagree on it if two put it in opposite orders, each by more than any stated margin, and it's otherwise too close to tell if one is within that margin. Signs are counted likewise. A percentage is null where the mean size is within the margin. Agreement between methods doesn't show that they're right.", "quantities": [{"quantity": "adsorption energy, in eV", "methods_and_checks": ["Plane-wave PAW DFT, with one adsorbate in a periodic slab's cell. A learned potential proposed the poses, r²SCAN+rVV10 relaxed the best, and the other functionals took its lowest structure, which they relaxed again on metals and left as it was elsewhere, so another form may be lower in them. Each value is for the lowest structure found in which the adsorbate stays whole, counted from the clean slab and the free adsorbate, and is negative for binding. A member that reacted in every start, or in effect in its lowest structure, is missing. Reactions weren't searched for and no barrier was calculated, so a member with no remark on a lower product may be only metastable too. Members can also differ in their cell, as each one's coverage shows, and unlike surfaces in their slab's thickness and in how fully they're ended."], "members": [{"member": "4H-SiC(0001), with one OH on each top Si atom", "note": "1.0 per nm²; hydrogen-bonded; on a denser k-mesh than usual; this state may have a partly filled band, so its energy may depend more than usual on the coverage; its class is unchecked against measurements; its own record has a doubt", "r²SCAN+rVV10": -0.39, "rev-vdW-DF2": -0.57, "RPBE-D3": -0.33}, {"member": "AlN(0001), with OH on three in four of the top Al atoms and H₂O on the rest", "note": "1.0 per nm²; Cl partly bonded to the surface's O at 2.35 Å, hydrogen-bonded, with 1 O–H bond of the slab opened; counted from a metastable form of the clean slab; its class is unchecked against measurements", "r²SCAN+rVV10": -0.82, "rev-vdW-DF2": -0.9, "RPBE-D3": -0.73, "HSE06-D3": -0.7, "ωB97M-V": -0.44}, {"member": "GaN(0001), with OH on three in four of the top Ga atoms and H₂O on the rest", "note": "1.0 per nm²; Cl partly bonded to the surface's O at 2.33 Å, hydrogen-bonded; counted from a metastable form of the clean slab; its class is unchecked against measurements", "r²SCAN+rVV10": -0.89, "rev-vdW-DF2": -0.95, "RPBE-D3": -0.77, "HSE06-D3": -0.76, "ωB97M-V": -0.48}, {"member": "hydroxylated wurtzite ZnO(0001), with 5.6 bridging OH per nm²", "note": "0.9 per nm²; Cl bonded to the surface's Zn at 2.26 Å, with 2 Zn–O bonds of the slab opened; on a denser k-mesh than usual; this state may have a partly filled band, so its energy may depend more than usual on the coverage; its class is unchecked against measurements; its own record has a doubt", "r²SCAN+rVV10": -2.31, "rev-vdW-DF2": -2.31, "RPBE-D3": -2.33}], "agreement": {"margin": 0.05, "all methods": {"on_each_member's_sign": {"agree": 4, "disagree": 0}, "on_each_pair's_order": {"agree": 5, "disagree": 0, "too_close_to_tell": 1}}, "rev-vdW-DF2 against r²SCAN+rVV10": {"on_each_member's_sign": {"agree": 4, "disagree": 0}, "on_each_pair's_order": {"agree": 5, "disagree": 0, "too_close_to_tell": 1}, "mean_difference": -0.08, "mean_absolute_difference_as_percent_of_the_mean_size": 7.3, "mean_absolute_difference_in_changes_between_members_as_percent_of_their_mean_size": 9.6}, "RPBE-D3 against r²SCAN+rVV10": {"on_each_member's_sign": {"agree": 4, "disagree": 0}, "on_each_pair's_order": {"agree": 5, "disagree": 0, "too_close_to_tell": 1}, "mean_difference": 0.0625, "mean_absolute_difference_as_percent_of_the_mean_size": 6.6, "mean_absolute_difference_in_changes_between_members_as_percent_of_their_mean_size": 7.7}, "HSE06-D3 against r²SCAN+rVV10": {"on_each_member's_sign": {"agree": 2, "disagree": 0}, "on_each_pair's_order": {"agree": 1, "disagree": 0}, "mean_difference": 0.125, "mean_absolute_difference_as_percent_of_the_mean_size": 14.6, "mean_absolute_difference_in_changes_between_members_as_percent_of_their_mean_size": 14.3}, "ωB97M-V against r²SCAN+rVV10": {"on_each_member's_sign": {"agree": 2, "disagree": 0}, "on_each_pair's_order": {"agree": 0, "disagree": 0, "too_close_to_tell": 1}, "mean_difference": 0.395, "mean_absolute_difference_as_percent_of_the_mean_size": 46.2, "mean_absolute_difference_in_changes_between_members_as_percent_of_their_mean_size": 42.9}}}]}